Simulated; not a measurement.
{"formula": "Sc3Ag4Si4", "space_group": "Immm", "property": "Bader charges", "method": {"name": "r²SCAN, with Bader's analysis of the density", "program": "our DFT code", "known_error": "In our tests on over 100 crystals, our DFT code's and VASP's mean charges of an element differed by 0.01 e in the median, and by about 0.3 e at most, in perchlorates, where our DFT code's match a calculation with all the electrons."}, "notes": ["Sites are numbered by element in the order of the structure's list, and are given only where an element's atoms differ by 0.05 e or more.", "A Bader charge is not an oxidation state: in a salt it's usually smaller, and in an alloy it also counts how the atoms share the space.", "Our own script averages the atoms' charges, and gives any maximum of the density on a bond between two like atoms of a non-metal or metalloid to those atoms.", "Electrons between the atoms, as in an electride, count as an atom's unless the density has a maximum there."], "values": {"mean_charges_e": {"Sc": 1.58, "Ag": -0.55, "Si": -0.63}, "charges_of_unlike_sites_e": {"Si1": -0.93, "Si2": -0.34}, "mean_basin_volumes_Å3": {"Sc": 12.0, "Ag": 19.3, "Si": 20.1}}, "structure": {"cell": {"a": 4.097, "b": 6.918, "c": 13.629}, "sites": [["Sc", "2a", 0, 0, 0], ["Sc", "4j", 0.5, 0, 0.3775], ["Ag", "8l", 0, 0.2996, 0.3302], ["Si", "4h", 0, 0.1739, 0.5], ["Si", "4i", 0, 0, 0.2164]], "relaxed_in": "r²SCAN", "starting_structure": "a guess, made by putting other elements into another crystal's structure, and relaxing or resizing it with learned potentials"}, "ground_state": {"method": "r²SCAN", "program": "our DFT code", "energy_above_hull_meV_per_atom": 73, "magnetic_order": "none"}, "run_times": {"this_property": ["Our DFT code, r²SCAN single point with Bader charges (11 atoms, 480 k-points): 74 s on 4 vCPUs (Intel Xeon)."]}}